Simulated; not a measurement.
{"formula": "SrLa4Te6", "space_group": "Cmcm", "property": "Bader charges", "method": {"name": "r²SCAN+rVV10, with Bader's analysis of the density", "program": "our DFT code", "known_error": "In our tests on over 100 crystals, our DFT code's and VASP's mean charges of an element differed by 0.01 e in the median, and by about 0.3 e at most, in perchlorates, where our DFT code's match a calculation with all the electrons."}, "notes": ["Sites are numbered by element in the order of the structure's list, and are given only where an element's atoms differ by 0.05 e or more.", "A Bader charge is not an oxidation state: in a salt it's usually smaller, and in an alloy it also counts how the atoms share the space.", "Our own script averages the atoms' charges, and gives any maximum of the density on a bond between two like atoms of a non-metal or metalloid to those atoms.", "Electrons between the atoms, as in an electride, count as an atom's unless the density has a maximum there.", "The values leave out spin–orbit coupling."], "values": {"mean_charges_e": {"Sr": 1.51, "La": 1.62, "Te": -1.33}, "charges_of_unlike_sites_e": {"La1": 1.67, "La2": 1.56, "Te1": -1.46, "Te2": -1.25, "Te3": -1.36, "Te4": -1.28}, "mean_basin_volumes_Å3": {"Sr": 21.4, "La": 24.3, "Te": 46.7}}, "structure": {"cell": {"a": 4.552, "b": 15.012, "c": 23.332}, "sites": [["Sr", "4c", 0, 0.1606, 0.25], ["La", "8f", 0, 0.0895, 0.6294], ["La", "8f", 0, 0.3606, 0.5395], ["Te", "4a", 0, 0, 0], ["Te", "4c", 0, 0.8182, 0.25], ["Te", "8f", 0, 0.2704, 0.0893], ["Te", "8f", 0, 0.4498, 0.665]], "relaxed_in": "r²SCAN+rVV10", "starting_structure": "a guess, made by putting other elements into a known structure and scaling its cell"}, "ground_state": {"method": "r²SCAN+rVV10", "program": "our DFT code", "energy_above_hull_meV_per_atom": 45, "magnetic_order": "none"}, "run_times": {"this_property": ["Our DFT code, r²SCAN+rVV10 single point with Bader charges (22 atoms, 225 k-points): 69 s on 16 vCPUs (Intel Xeon)."]}}